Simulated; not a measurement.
{"title": "B dissolved in Ta₂AlC, between its sites and at its vacancies", "series": ["B in conducting carbides, at vacancies", "B in conducting carbides, between the sites", "Light impurities in Ta₂AlC, at Al vacancies", "Light impurities in Ta₂AlC, at C vacancies", "Light impurities in Ta₂AlC, at Ta vacancies", "Light impurities in Ta₂AlC, between the sites"], "method": "Plane-wave PAW DFT in VASP 6.6.1, in a neutral periodic cell of the ideal crystal, of fixed size, with no spin–orbit coupling. The supercells have no spin, though PBEsol tested the guest's main structures for a moment. The learned potentials PET-OMat-S 1.0 and PET-MAD-S 1.6 proposed structures and shaped the optimiser's steps, and give none of the values. r²SCAN relaxed them with quicker settings: a coarse 2×2×2 k-mesh, a smearing of 0.2 eV, a cutoff of 400 eV, and softer PAW datasets, some with fewer semicore shells. Those also gave the guest's force constants, by central differences with the host held still. Its final energies are single points at 500 eV, with the recommended or harder datasets, on a 5×5×4 mesh in the coarse mesh's density (Harris's energy), extrapolated from a smearing of 0.1 eV to none. For those each structure was given any symmetry that it had within 0.1 Å, and stretched to those datasets' lattice, which was relaxed at 800 eV. r²SCAN+rVV10, PBEsol and RPBE gave single points at those structures on the coarse mesh, stretched to each one's own lattice (for r²SCAN+rVV10 only to first order, by the pressure), and take r²SCAN's correction for the mesh and its force constants. Each relaxed its own gases and elements.", "search": "Each potential relaxed the guest from starts all over the crystal and within 2.8 Å of each vacancy, and shook the lowest forms. Forms with a neighbour of another element in the vacancy, and the guest at that neighbour's site, were also sought. r²SCAN screened the unlike low ones by single points, and relaxed the likeliest. A lower form can be missed, and the guest meets no other defect or guest. Twenty random cases were searched again, harder and from another seed but with the same potentials. They gave no lower interstitial, and one trap that was 0.04 eV lower. ", "definitions": "A solution energy is that of putting one guest atom in the crystal, in the lowest form found, and is positive where that costs energy. It's static unless it has the zero-point energies, of the guest and the gas alone. At a vacancy the guest may take the empty site or lie beside it, and the removed atom joins its own pure element (face-centred cubic Al; diamond; body-centred cubic Ta), so those energies are lower in a crystal that is poor in that element, and the sites are not for one equilibrium. A binding energy is that gained when an interstitial guest meets a vacancy that is already there. A solubility is the guests per host atom in equilibrium with 1 bar of each named gas, for an ideal gas and guests that don't meet. Above about −2 it only says how far the guest's activity must fall for the solution to be dilute, and any compound that the guest forms with the host would cap it. Values at a temperature count the guest's own harmonic vibrations and its equivalent places, but not the host's vibrations, expansion, melting or changes of phase, which can be worth a decade or two. A relaxation volume is the defect's swelling of the crystal at a fixed shape: the rise in the cell's pressure times its volume, over the bulk modulus for an even scaling of the perfect crystal. A free crystal's can differ much where the crystal is anisotropic or its atoms shift under pressure, and a small one even in sign. The strain energy is roughly what the even swelling would release, and hasn't been taken off.", "known_errors": "We found no sound measurement for this sort of guest and host, so these values are unchecked. In tests, a still finer mesh moved solution and binding energies by up to 0.07 eV (6%) in eight cases, harder datasets at 600 eV by up to 0.04 eV (1%) in six, and a self-consistent density moved five solution energies by up to 0.03 eV (1%). Seventeen metals' vacancies were within 3% of a second program's. The fine mesh's own correction can be 0.6 eV (20 to 60%), so the other methods, which borrow it, aren't wholly independent. The cell's size wasn't tested. Relaxation volumes come from the coarse mesh, and were up to 12% off for five interstitials, and probably about 20% for copper's vacancy, though one doubtful test gave 50%.", "doubts": ["Some of these results are doubtful; see the notes after them."], "host": {"name": "Ta₂AlC", "structure": "layered MAX phase", "space_group": "P6_3/mmc (194)", "r²SCAN lattice constants, Å": [3.078, 3.078, 13.936], "r²SCAN bulk modulus, under a uniform stretch with no relaxation, GPa": 236, "supercell": "128 sites, about 12 Å or more from their images", "formation energy, eV per atom": {"r²SCAN": -0.61, "r²SCAN+rVV10": -0.61, "PBEsol": -0.58, "RPBE": -0.56}, "r²SCAN mean Bader charges, e": {"Ta": 0.97, "Al": -0.05, "C": -1.9}}, "forms": {"as an interstitial": {"solution energy, eV": {"from α-rhombohedral B": {"static": {"r²SCAN": 0.93, "r²SCAN+rVV10": 0.96, "PBEsol": 1.17, "RPBE": 0.96}}, "from B₂H₆, leaving H₂": {"static": {"r²SCAN": 1.06, "r²SCAN+rVV10": 0.99, "PBEsol": 1.23, "RPBE": 1.1}, "with zero-point energies": {"r²SCAN": 0.75, "r²SCAN+rVV10": 0.68, "PBEsol": 0.93, "RPBE": 0.8}}}, "agreement": "r²SCAN, r²SCAN+rVV10, PBEsol and RPBE put the static solution energy from α-rhombohedral B from 0.93 to 1.17 eV, a spread of 26% of r²SCAN's value.", "log₁₀ of the solubility in this form": {"under B₂H₆ and H₂": {"100 °C": {"r²SCAN": -6.7, "r²SCAN+rVV10": -5.8, "PBEsol": -9.1, "RPBE": -7.3}, "400 °C": {"r²SCAN": -1.4, "r²SCAN+rVV10": -0.9, "PBEsol": -2.8, "RPBE": -1.8}, "800 °C": {"r²SCAN": 1.1, "r²SCAN+rVV10": 1.5, "PBEsol": 0.3, "RPBE": 0.9}}}, "r²SCAN's lowest form": {"form": "The guest is on a site of C, 0.03 Å from its centre. An atom of C (3.9 Å from the guest) lies off the sites, or shares one.", "guest's nearest atoms' distances, Å": {"Ta": [2.19, 2.19, 2.2, 2.2, 2.22, 2.27]}, "guest's Bader charge, e": -1.62, "guest's Bader volume, Å³": 11.0, "quanta of the guest's vibrations, meV": [81, 90, 92], "relaxation volume, Å³": 7.0, "strain energy of the fixed cell, eV": 0.02, "atoms around the guest (x y z from it, Å)": "Ta -1.57 -0.93 1.22; Ta 1.57 -0.93 1.22; Ta -1.55 0.91 -1.28; Ta 1.55 0.91 -1.28; Ta 0.00 -1.79 -1.30; Ta 0.00 1.79 1.38; C 1.55 2.67 -0.01; C -1.55 2.67 -0.01; C -3.09 0.00 -0.04; C 3.09 0.00 -0.04; C -1.54 -2.68 -0.05; C 1.54 -2.68 -0.05"}}, "at the Al vacancy": {"lone vacancy's formation energy, eV": {"r²SCAN": 2.89, "r²SCAN+rVV10": 2.98, "PBEsol": 3.0, "RPBE": 2.71}, "solution energy, with the making of the vacancy, eV": {"from α-rhombohedral B": {"static": {"r²SCAN": 2.58, "r²SCAN+rVV10": 2.57, "PBEsol": 2.55, "RPBE": 2.49}}, "from B₂H₆, leaving H₂": {"static": {"r²SCAN": 2.71, "r²SCAN+rVV10": 2.6, "PBEsol": 2.6, "RPBE": 2.63}, "with zero-point energies": {"r²SCAN": 2.32, "r²SCAN+rVV10": 2.21, "PBEsol": 2.22, "RPBE": 2.25}}}, "binding energy, eV": {"static": {"r²SCAN": 1.23, "r²SCAN+rVV10": 1.37, "PBEsol": 1.63, "RPBE": 1.17}, "with zero-point energies": {"r²SCAN": 1.32, "r²SCAN+rVV10": 1.45, "PBEsol": 1.72, "RPBE": 1.26}}, "agreement": "r²SCAN, r²SCAN+rVV10, PBEsol and RPBE put the static binding energy from 1.17 to 1.63 eV, a spread of 37% of r²SCAN's value.", "log₁₀ of the vacancies per host atom that would trap half of the guests": {"100 °C": {"r²SCAN": -18.6, "r²SCAN+rVV10": -20.5, "PBEsol": -24.0, "RPBE": -17.8}, "400 °C": {"r²SCAN": -11.0, "r²SCAN+rVV10": -12.0, "PBEsol": -13.9, "RPBE": -10.5}, "800 °C": {"r²SCAN": -7.5, "r²SCAN+rVV10": -8.1, "PBEsol": -9.3, "RPBE": -7.2}}, "in r²SCAN": {"form": "The guest is on a site of Al, 0.68 Å from its centre.", "guest's nearest atoms' distances, Å": {"Al": [2.57, 2.57, 3.23, 3.23], "Ta": [2.6, 2.6, 2.6, 2.6, 3.29, 3.29]}, "guest's Bader charge, e": -1.34, "guest's Bader volume, Å³": 17.0, "quanta of the guest's vibrations, meV": [24, 35, 39], "relaxation volume, Å³": -6.7, "strain energy of the fixed cell, eV": 0.02, "atoms around the guest (x y z from it, Å)": "Al 1.56 2.05 0.00; Al -1.56 2.05 0.00; Ta 1.50 0.20 -2.12; Ta -1.50 0.20 -2.12; Ta 1.50 0.20 2.12; Ta -1.50 0.20 2.12; Al -3.14 -0.74 0.00; Al 3.14 -0.74 0.00; Ta 0.00 -2.47 -2.18; Ta 0.00 -2.47 2.18"}}, "at the C vacancy": {"lone vacancy's formation energy, eV": {"r²SCAN": 2.2, "r²SCAN+rVV10": 2.21, "PBEsol": 2.27, "RPBE": 2.05}, "solution energy, with the making of the vacancy, eV": {"from α-rhombohedral B": {"static": {"r²SCAN": 0.12, "r²SCAN+rVV10": 0.12, "PBEsol": 0.22, "RPBE": 0.14}}, "from B₂H₆, leaving H₂": {"static": {"r²SCAN": 0.25, "r²SCAN+rVV10": 0.16, "PBEsol": 0.27, "RPBE": 0.27}, "with zero-point energies": {"r²SCAN": -0.06, "r²SCAN+rVV10": -0.15, "PBEsol": -0.03, "RPBE": -0.02}}}, "binding energy, eV": {"static": {"r²SCAN": 3.01, "r²SCAN+rVV10": 3.05, "PBEsol": 3.22, "RPBE": 2.88}, "with zero-point energies": {"r²SCAN": 3.01, "r²SCAN+rVV10": 3.04, "PBEsol": 3.22, "RPBE": 2.87}}, "agreement": "r²SCAN, r²SCAN+rVV10, PBEsol and RPBE put the static binding energy from 2.88 to 3.22 eV, a spread of 11% of r²SCAN's value.", "log₁₀ of the vacancies per host atom that would trap half of the guests": {"100 °C": {"r²SCAN": -40.4, "r²SCAN+rVV10": -40.9, "PBEsol": -43.3, "RPBE": -38.6}, "400 °C": {"r²SCAN": -22.3, "r²SCAN+rVV10": -22.6, "PBEsol": -23.9, "RPBE": -21.3}, "800 °C": {"r²SCAN": -13.9, "r²SCAN+rVV10": -14.1, "PBEsol": -14.9, "RPBE": -13.3}}, "in r²SCAN": {"form": "The guest is on a site of C, 0.0 Å from its centre.", "guest's nearest atoms' distances, Å": {"Ta": [2.2, 2.2, 2.2, 2.2, 2.2, 2.2]}, "guest's Bader charge, e": -1.62, "guest's Bader volume, Å³": 10.8, "quanta of the guest's vibrations, meV": [84, 92, 92], "relaxation volume, Å³": 1.0, "strain energy of the fixed cell, eV": 0.0, "atoms around the guest (x y z from it, Å)": "Ta 0.00 1.80 1.27; Ta -1.56 -0.90 1.27; Ta 1.56 -0.90 1.27; Ta -1.56 0.90 -1.27; Ta 1.56 0.90 -1.27; Ta 0.00 -1.80 -1.27; C 1.54 2.67 0.00; C -1.54 -2.67 0.00; C -1.54 2.67 0.00; C -3.09 0.00 0.00; C 1.54 -2.67 0.00; C 3.09 0.00 0.00"}}, "at the Ta vacancy": {"lone vacancy's formation energy, eV": {"r²SCAN": 3.3, "r²SCAN+rVV10": 3.43, "PBEsol": 3.63, "RPBE": 3.09}, "solution energy, with the making of the vacancy, eV": {"from α-rhombohedral B": {"static": {"r²SCAN": 4.21, "r²SCAN+rVV10": 4.22, "PBEsol": 4.25, "RPBE": 4.12}}, "from B₂H₆, leaving H₂": {"static": {"r²SCAN": 4.34, "r²SCAN+rVV10": 4.26, "PBEsol": 4.31, "RPBE": 4.26}, "with zero-point energies": {"r²SCAN": 3.95, "r²SCAN+rVV10": 3.87, "PBEsol": 3.93, "RPBE": 3.89}}}, "binding energy, eV": {"static": {"r²SCAN": 0.02, "r²SCAN+rVV10": 0.17, "PBEsol": 0.55, "RPBE": -0.08}, "with zero-point energies": {"r²SCAN": 0.1, "r²SCAN+rVV10": 0.25, "PBEsol": 0.63, "RPBE": 0.0}}, "agreement": "r²SCAN, r²SCAN+rVV10, PBEsol and RPBE put the static binding energy from -0.08 to 0.55 eV, and differ on its sign.", "note": "The guest is hardly bound, or repelled, at the places tried near that vacancy, and one further off may bind it more.", "log₁₀ of the vacancies per host atom that would trap half of the guests": {"100 °C": {"r²SCAN": -2.1, "r²SCAN+rVV10": -4.1, "PBEsol": -9.3, "RPBE": -0.8}, "400 °C": {"r²SCAN": -1.8, "r²SCAN+rVV10": -2.9, "PBEsol": -5.7, "RPBE": -1.0}, "800 °C": {"r²SCAN": -1.6, "r²SCAN+rVV10": -2.3, "PBEsol": -4.1, "RPBE": -1.2}}, "in r²SCAN": {"form": "The guest lies 0.83 Å from the nearest site, which is one of Al. Site with no atom of its own within 0.7 Å: Al (0.8 Å from the guest). An atom of Al (3.5 Å from the guest) stands on a site of Ta.", "guest's nearest atoms' distances, Å": {"Al": [2.49, 2.49], "Ta": [2.56, 2.56, 2.61, 2.61]}, "guest's Bader charge, e": -1.45, "guest's Bader volume, Å³": 17.4, "quanta of the guest's vibrations, meV": [28, 39, 40], "relaxation volume, Å³": -7.9, "strain energy of the fixed cell, eV": 0.03, "atoms around the guest (x y z from it, Å)": "Al 1.59 1.92 -0.04; Al -1.59 1.92 -0.04; Ta 1.50 0.05 2.08; Ta -1.50 0.05 2.08; Ta 1.48 0.02 -2.15; Ta -1.48 0.02 -2.15; Al -3.15 -0.89 -0.04; Al 3.15 -0.89 -0.04; Ta 0.00 -2.63 2.17; Al 0.00 -2.63 -2.29; Ta 0.00 2.74 2.17"}}}, "notes_on_the_results": {"doubts": ["In the lowest interstitial at least one of the host's atoms has left its own site, which may take a high barrier. The values assume that such an atom stays near, though it may go off altogether and leave the guest with a vacancy. By the quicker settings, the guest in the undisturbed crystal lies about 0.5 eV higher, and would have a higher solution energy, a stronger binding to vacancies and perhaps a lower barrier, by up to that much."]}, "run_times": ["a perfect crystal, relaxed in r²SCAN in VASP, 6 runs (1 to 12 atoms): 50 to 784 s each on 32 vCPUs (AMD EPYC, Intel Xeon).", "a perfect crystal, relaxed in PBEsol in VASP, 5 runs (1 to 12 atoms): 27 to 332 s each on 32 vCPUs (AMD EPYC, Intel Xeon).", "a perfect crystal, relaxed in RPBE in VASP, 5 runs (1 to 12 atoms): 27 to 496 s each on 32 vCPUs (AMD EPYC, Intel Xeon).", "a perfect crystal, relaxed in r²SCAN+rVV10 in VASP, 5 runs (1 to 12 atoms): 52 to 766 s each on 32 vCPUs (AMD EPYC, Intel Xeon).", "a reference gas, relaxed in r²SCAN in VASP, with its vibrations, 2 runs (2 to 8 atoms): 197 to 926 s each on 16 vCPUs (AMD EPYC).", "a reference gas, relaxed in PBEsol in VASP, with its vibrations, 2 runs (2 to 8 atoms): 195 to 347 s each on 16 vCPUs (AMD EPYC).", "a reference gas, relaxed in RPBE in VASP, with its vibrations, 2 runs (2 to 8 atoms): 90 to 338 s each on 16 vCPUs (AMD EPYC).", "a reference gas, relaxed in r²SCAN+rVV10 in VASP, with its vibrations, 2 runs (2 to 8 atoms): 550 to 2,376 s each on 16 vCPUs (AMD EPYC).", "single points in r²SCAN and r²SCAN+rVV10 in VASP, with Bader charges by critic2, and r²SCAN's levels on the fine mesh, 11 runs (127 to 129 atoms): 2,625 to 8,650 s each on 32 vCPUs (AMD EPYC, Intel Xeon).", "a PBEsol single point in VASP, on the coarse mesh, 11 runs (127 to 129 atoms): 600 to 2,431 s each on 16 vCPUs (AMD EPYC, Intel Xeon).", "a RPBE single point in VASP, on the coarse mesh, 11 runs (127 to 129 atoms): 831 to 1,180 s each on 16 vCPUs (AMD EPYC, Intel Xeon).", "a search for forms and paths with the learned potential PET-OMat-S 1.0, which only proposes structures (129 atoms): 928 s on 8 vCPUs (Intel Xeon).", "a search for forms and paths with the learned potential PET-MAD-S 1.6, which only proposes structures (129 atoms): 1,614 s on 8 vCPUs (Intel Xeon).", "the choice of the next runs, with any further paths from the learned potential PET-OMat-S 1.0, 6 runs: 2 to 4 s each on 4 vCPUs (AMD EPYC, Intel Xeon).", "a r²SCAN single point in VASP, to screen a proposed structure, 38 runs (127 to 129 atoms): 549 to 1,691 s each on 16 vCPUs (AMD EPYC, Intel Xeon).", "a r²SCAN relaxation in VASP, with the guest's force constants, 9 runs (128 to 129 atoms): 1,972 to 4,776 s each on 32 vCPUs (AMD EPYC, Intel Xeon).", "a r²SCAN search for a saddle in VASP, with the guest's force constants and a descent to its ends, 3 runs (129 atoms): 3,929 to 5,883 s each on 32 vCPUs (AMD EPYC, Intel Xeon).", "PBEsol single points in VASP, with and without spin, 5 runs (128 to 129 atoms): 1,611 to 2,458 s each on 16 vCPUs (AMD EPYC, Intel Xeon).", "a search for single sites' forms with the learned potential PET-MAD-S 1.6, which only proposes structures, 3 runs (127 atoms): 188 to 344 s each on 4 vCPUs (AMD EPYC, Intel Xeon).", "a search for single sites' forms with the learned potential PET-OMat-S 1.0, which only proposes structures, 6 runs (127 atoms): 18 to 337 s each on 4 vCPUs (AMD EPYC, Intel Xeon).", "a r²SCAN relaxation in VASP, 3 runs (127 atoms): 997 to 1,437 s each on 32 vCPUs (AMD EPYC, Intel Xeon).", "a search for the guest's forms at a vacancy with the learned potential PET-OMat-S 1.0, which only proposes structures, 6 runs (128 atoms): 130 to 256 s each on 8 vCPUs (AMD EPYC, Intel Xeon).", "a search for the guest's forms at a vacancy with the learned potential PET-MAD-S 1.6, which only proposes structures, 3 runs (128 atoms): 146 to 267 s each on 8 vCPUs (AMD EPYC, Intel Xeon)."]}